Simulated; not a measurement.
{"subject": "a clean grain boundary", "material": "ZrN (rock salt)", "boundary": "Σ17 (410)[001] symmetric tilt boundary", "method": "Plane-wave PAW DFT in our DFT code, at 0 K, without vibrations or spin–orbit coupling. The cell is a periodic bicrystal of 88 atoms, with two equivalent boundaries about 13 Å apart. r²SCAN relaxed its atoms (to 0.01 eV/Å, from a shaken start in place of the program's test for saddles) and its third vector, with the other two held at r²SCAN's bulk lattice. The boundary's energy is the bicrystal's excess over the perfect crystal, on the same k-points in the plane. The work of separation is the energy to part one boundary into two faces in the same repeat, so it has no plastic work and no larger reconstruction. The faces are as the cut leaves them, and may keep part of the boundary. r²SCAN relaxed the faces on a coarser mesh, and their energy is on the bicrystal's. The values in PBEsol and RPBE are single points on r²SCAN's structures, scaled evenly to each method's own bulk volume. The bicrystal's mesh has 80 k-points, a Gaussian smearing of 0.15 eV is extrapolated to none, and the smooth cutoff's middle is 510 eV in r²SCAN, 480 eV in PBEsol and 480 eV in RPBE. The search for lower electronic states was on for these energies.", "search": "Potentials only proposed the structures. 459 trials, many with annealing, varied the grains' slide and the boundary's number of atoms, in repeats of up to 2 coincidence cells, at the crystal's own composition. Most ran on the learned potential NEP89, and the learned potential PET-MAD ranked the best. The first two searches, which were independent, ended on the same energy. r²SCAN relaxed 5 candidates, and this is the lowest that ended soundly, or the simplest within 0.003 J/m² plus 0.7% of it. The cut is the weakest that the potential found among 50 flat and wavy ones.", "lab_check": "Our energies of conducting compounds' boundaries have no lab check, as we found no usable measurement.", "our_tests": "These are of samples from all our crystals. Of 62 boundaries searched again, about three times as long and from other seeds, 4 fell by 3 to 5% in energy and no other by over 1%. In 30, grains 1.7 times as thick changed the energy by 1.3% on average (at most 6.5%), and the excess volume by 0.03 Å (10% of its mean). Relaxing 13 again, with no symmetry and the program's own tolerances and test for saddles, left 12 within 0.5%, while one grain of the other transformed. On six, VASP's r²SCAN was within 3% of our DFT code's in the work of separation, and in the energy within 4%, or 0.003 J/m² for a twin of 0.02.", "doubts": ["Its work of separation is an upper bound, as a larger repeat or a further search may find a weaker cut.", "In r²SCAN and RPBE the bicrystal is spin-polarised."], "geometry": {"relation": "The upper grain is the lower one turned by 180° about the boundary's normal.", "disorientation_deg": 28.1, "lower_grain's_directions": {"x": "[001]", "y": "[1-40]"}, "r²SCAN_lattice_constants_A": [4.586, 4.586, 4.586], "in_series": ["symmetric tilt about [001], at 28.1° (the tilt angle, which is 0° on (100))"]}, "boundary_energy_J_m2": {"r²SCAN": 2.246, "PBEsol": 2.407, "RPBE": 1.887}, "work_of_separation_J_m2": {"r²SCAN": 1.66, "PBEsol": 1.69, "RPBE": 1.17}, "agreement": "The methods agree on the sign of the boundary's energy, and span 23% of r²SCAN's value. The methods agree on the sign of the work of separation, and span 31% of r²SCAN's value.", "r²SCAN_plain_faces": {"about": "r²SCAN relaxed the perfect crystal's slab, 14 Å thick or more and in its smallest repeat, at the flat cut on this plane that the potential found weakest. Where the grains' planes differ, it's the mean of their two slabs. The work to those faces is the work of that cleaving less the boundary's energy.", "work_of_cleaving_the_perfect_crystal_J_m2": 3.93, "work_of_separation_to_those_faces_J_m2": 1.68}, "r²SCAN_form": {"about": "A bond joins unlike atoms within 2.87 Å, so any between like atoms go uncounted. An atom is disturbed if its nearest shells, of twelve or more atoms, lie, as a root mean square, over a tenth of the shortest bond from their places in either grain. A hole's radius is the distance from its middle to the nearest nucleus. Counts are for one boundary.", "excess_volume_A3_per_A2": 1.19, "repeat_in_coincidence_cells": 1, "repeat's_area_A2": 43.4, "the_boundary's_plane_is": "a glide plane", "disturbed_atoms_per_nm2": 46.1, "net_bonds_missing_per_nm2": 13.8, "bonds_cut_in_separation_per_nm2": 9.2, "shortest_distances_A": {"bicrystal": {"N–N": 2.99, "N–Zr": 2.1, "Zr–Zr": 3.04}, "bulk": {"N–N": 3.24, "N–Zr": 2.29, "Zr–Zr": 3.24}}, "roomiest_hole's_radius_A": {"bicrystal": 2.9, "bulk": 1.99}}, "r²SCAN_sites": {"about": "The 11 most disturbed of the boundary's unlike sites, and then the bulk's.", "columns": ["element", "height_over_the_boundary_A", "in_each_repeat", "bonds", "shortest_bond_A", "mean_bond_A", "voronoi_volume_A3", "bader_charge_e", "moment_muB"], "rows": [["Zr", 1.04, 2, 5, 2.1, 2.22, 14.5, 1.88, 0.11], ["N", 1.06, 2, 5, 2.1, 2.22, 14.5, -1.87, 0.0], ["Zr", 2.05, 2, 5, 2.19, 2.27, 15.9, 1.96, 0.01], ["N", 1.92, 2, 5, 2.18, 2.28, 17.0, -1.94, 0.0], ["Zr", 2.61, 2, 5, 2.18, 2.27, 16.7, 1.81, 0.16], ["N", 2.6, 2, 5, 2.23, 2.27, 17.0, -1.89, 0.01], ["Zr", 1.32, 2, 6, 2.24, 2.34, 13.0, 2.04, 0.0], ["N", 1.22, 2, 6, 2.2, 2.36, 13.4, -1.96, 0.0], ["Zr", 3.09, 2, 6, 2.15, 2.28, 11.8, 2.09, 0.01], ["N", 3.16, 2, 6, 2.22, 2.28, 11.9, -2.0, 0.01], ["N", 3.58, 2, 6, 2.28, 2.32, 12.4, -1.96, 0.0], ["Zr", "bulk", null, 6, 2.29, 2.29, 12.1, 1.98, 0.0], ["N", "bulk", null, 6, 2.29, 2.29, 12.1, -1.98, 0.0]]}, "r²SCAN_other_forms": [{"repeat_in_coincidence_cells": 1, "boundary_energy_J_m2": 2.28, "excess_volume_A3_per_A2": 0.75}, {"repeat_in_coincidence_cells": 2, "boundary_energy_J_m2": 2.435, "excess_volume_A3_per_A2": 0.78}], "r²SCAN_structure": {"about": "The relaxed bicrystal, in Cartesian Å. One boundary lies at z = 13.43, and the other at about 0.", "cell": [[4.586, 0.0, 0.0], [2.293, 9.454, 0.0], [0.0, 0.0, 26.852]], "atoms": ["Zr 3.44 9.08 1.04", "N 5.73 9.10 1.06", "N 3.44 6.89 1.22", "Zr 5.73 6.83 1.32", "N 1.15 4.67 1.92", "Zr 3.44 4.70 2.05", "N 3.44 2.54 2.60", "Zr 1.15 2.60 2.61", "Zr 3.44 0.35 3.09", "N 1.15 0.31 3.16", "N 5.73 7.49 3.58", "Zr 3.44 7.49 3.63", "N 3.44 5.27 4.16", "Zr 5.73 5.30 4.20", "N 1.15 3.06 4.79", "Zr 3.44 3.07 4.82", "Zr 1.15 0.83 5.31", "N 3.44 0.85 5.35", "Zr 5.73 8.06 5.85", "N 3.44 8.06 5.86", "Zr 3.44 5.84 6.40", "N 5.73 5.84 6.40", "N 3.44 3.61 7.03", "Zr 1.15 3.62 7.03", "N 1.15 1.39 7.56", "Zr 3.44 1.39 7.58", "N 5.73 8.61 8.08", "Zr 3.44 8.62 8.11", "Zr 5.73 6.39 8.61", "N 3.44 6.40 8.64", "Zr 3.44 4.16 9.22", "N 1.15 4.19 9.26", "Zr 1.15 1.96 9.80", "N 3.44 1.97 9.85", "N 3.44 9.14 10.27", "Zr 5.73 9.10 10.34", "Zr 3.44 6.86 10.81", "N 5.73 6.91 10.83", "Zr 5.73 4.75 11.38", "N 3.44 4.78 11.50", "Zr 3.44 2.62 12.10", "N 1.15 2.56 12.21", "N 3.44 0.35 12.36", "Zr 1.15 0.37 12.39", "Zr 3.44 0.37 14.46", "N 1.15 0.35 14.49", "N 3.44 2.56 14.65", "Zr 1.15 2.62 14.75", "N 5.73 4.78 15.35", "Zr 3.44 4.75 15.47", "N 3.44 6.91 16.03", "Zr 5.73 6.86 16.04", "Zr 3.44 9.10 16.52", "N 5.73 9.14 16.58", "N 1.15 1.97 17.01", "Zr 3.44 1.96 17.05", "N 3.44 4.19 17.59", "Zr 1.15 4.16 17.63", "N 5.73 6.40 18.21", "Zr 3.44 6.39 18.24", "Zr 5.73 8.62 18.74", "N 3.44 8.61 18.78", "Zr 1.15 1.39 19.27", "N 3.44 1.39 19.29", "Zr 3.44 3.62 19.82", "N 1.15 3.61 19.83", "N 3.44 5.84 20.45", "Zr 5.73 5.84 20.46", "N 5.73 8.06 20.99", "Zr 3.44 8.06 21.00", "N 1.15 0.85 21.50", "Zr 3.44 0.83 21.54", "Zr 1.15 3.07 22.03", "N 3.44 3.06 22.07", "Zr 3.44 5.30 22.65", "N 5.73 5.27 22.69", "Zr 5.73 7.49 23.22", "N 3.44 7.49 23.27", "N 3.44 0.31 23.70", "Zr 1.15 0.35 23.76", "Zr 3.44 2.60 24.24", "N 1.15 2.54 24.25", "Zr 1.15 4.70 24.81", "N 3.44 4.67 24.93", "Zr 3.44 6.83 25.53", "N 5.73 6.89 25.63", "N 3.44 9.10 25.79", "Zr 5.73 9.08 25.81"]}, "notes_on_the_results": {"doubts": ["In r²SCAN and RPBE the cleaved cell is spin-polarised."]}, "run_times": ["search for the boundary's low forms, on the learned potential NEP89 (in LAMMPS) and the learned potential PET-MAD, 2 runs: 301 to 348 s each on 16 vCPUs (AMD EPYC, Intel Xeon).", "r²SCAN relaxation of the bulk, in our DFT code (2 atoms): 17 s on 16 vCPUs (AMD EPYC).", "r²SCAN relaxation of one form of the boundary, with single points of it and of the perfect crystal, in our DFT code, 3 runs (84 to 88 atoms): 398 to 1,560 s each on 16 vCPUs (Intel Xeon).", "r²SCAN relaxation of one form of the boundary, with single points of it and of the perfect crystal, in our DFT code (172 atoms): 1,795 s on 32 vCPUs (Intel Xeon).", "r²SCAN relaxation of one form of the boundary, with single points of it and of the perfect crystal, in our DFT code (172 atoms): 56 s on one H100.", "r²SCAN single points of the bicrystal and the perfect crystal, in our DFT code, 3 runs (88 to 172 atoms): 54 to 150 s each on one H100.", "search for the weakest cut, on the learned potential PET-MAD (88 atoms): 77 s on 16 vCPUs (Intel Xeon).", "r²SCAN relaxation and single point of the cleaved cell, in our DFT code, 2 runs (52 to 88 atoms): 49 to 193 s each on one H100.", "PBEsol relaxation of the bulk, in our DFT code (2 atoms): 16 s on 16 vCPUs (AMD EPYC).", "PBEsol single points of the bicrystal and the perfect crystal, in our DFT code (88 atoms): 32 s on one H100.", "PBEsol single point of the cleaved cell, in our DFT code (88 atoms): 39 s on one H100.", "RPBE relaxation of the bulk, in our DFT code (2 atoms): 15 s on 16 vCPUs (AMD EPYC).", "RPBE single points of the bicrystal and the perfect crystal, in our DFT code (88 atoms): 67 s on one H100.", "RPBE single point of the cleaved cell, in our DFT code (88 atoms): 42 s on one H100.", "search for the perfect crystal's weakest flat cut, on the learned potential PET-MAD (52 atoms): 21 s on 8 vCPUs (Intel Xeon)."]}